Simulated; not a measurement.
{"series": "Adsorption of compounds of Ta on chlorinated monoclinic HfO₂(-111), with 2.3 terminal Cl and 6.9 bridging Cl per nm²", "what_changes": "the ligands", "about": "These values are gathered from the members' own records, and the series may have further members that aren't given here. A pair of members is compared in the methods that have both. The methods disagree on it if two put it in opposite orders, each by more than any stated margin, and it's otherwise too close to tell if one is within that margin. Signs are counted likewise. A percentage is null where the mean size is within the margin. Agreement between methods doesn't show that they're right.", "quantities": [{"quantity": "adsorption energy, in eV", "methods_and_checks": ["Plane-wave PAW DFT, with one adsorbate in a periodic slab's cell. A learned potential proposed the poses, r²SCAN+rVV10 relaxed the best, and the other functionals took its lowest structure, which they relaxed again on metals and left as it was elsewhere, so another form may be lower in them. Each value is for the lowest structure found in which the adsorbate stays whole, counted from the clean slab and the free adsorbate, and is negative for binding. A member that reacted in every start, or in effect in its lowest structure, is missing. Reactions weren't searched for and no barrier was calculated, so a member with no remark on a lower product may be only metastable too. Members can also differ in their cell, as each one's coverage shows, and unlike surfaces in their slab's thickness and in how fully they're ended."], "members": [{"member": "TaCl5", "note": "0.8 per nm²; Ta bonded to the surface's Cl at 2.77 Å; its class is unchecked against measurements", "r²SCAN+rVV10": -0.68, "rev-vdW-DF2": -0.57, "RPBE-D3": -0.53, "HSE06-D3": -0.94, "ωB97M-V": -0.8}, {"member": "Ta(NMe2)5", "note": "0.8 per nm²; no bond to the surface; its class is unchecked against measurements", "r²SCAN+rVV10": -0.75, "rev-vdW-DF2": -0.65, "RPBE-D3": -0.73, "HSE06-D3": -0.92, "ωB97M-V": -0.87}, {"member": "Ta(NtBu)(NEt2)3", "note": "0.6 per nm²; no bond to the surface; its class is unchecked against measurements", "r²SCAN+rVV10": -0.98, "rev-vdW-DF2": -0.88, "RPBE-D3": -0.97, "HSE06-D3": -1.22, "ωB97M-V": -1.15}], "agreement": {"margin": 0.05, "all methods": {"on_each_member's_sign": {"agree": 3, "disagree": 0}, "on_each_pair's_order": {"agree": 2, "disagree": 0, "too_close_to_tell": 1}}, "rev-vdW-DF2 against r²SCAN+rVV10": {"on_each_member's_sign": {"agree": 3, "disagree": 0}, "on_each_pair's_order": {"agree": 3, "disagree": 0}, "mean_difference": 0.103, "mean_absolute_difference_as_percent_of_the_mean_size": 12.9, "mean_absolute_difference_in_changes_between_members_as_percent_of_their_mean_size": 3.3}, "RPBE-D3 against r²SCAN+rVV10": {"on_each_member's_sign": {"agree": 3, "disagree": 0}, "on_each_pair's_order": {"agree": 3, "disagree": 0}, "mean_difference": 0.06, "mean_absolute_difference_as_percent_of_the_mean_size": 7.5, "mean_absolute_difference_in_changes_between_members_as_percent_of_their_mean_size": 46.7}, "HSE06-D3 against r²SCAN+rVV10": {"on_each_member's_sign": {"agree": 3, "disagree": 0}, "on_each_pair's_order": {"agree": 2, "disagree": 0, "too_close_to_tell": 1}, "mean_difference": -0.223, "mean_absolute_difference_as_percent_of_the_mean_size": 27.8, "mean_absolute_difference_in_changes_between_members_as_percent_of_their_mean_size": 30.0}, "ωB97M-V against r²SCAN+rVV10": {"on_each_member's_sign": {"agree": 3, "disagree": 0}, "on_each_pair's_order": {"agree": 3, "disagree": 0}, "mean_difference": -0.137, "mean_absolute_difference_as_percent_of_the_mean_size": 17.0, "mean_absolute_difference_in_changes_between_members_as_percent_of_their_mean_size": 16.7}}}]}